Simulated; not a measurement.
{"formula": "MnAs2Se4", "space_group": "C2/m", "property": "orbital make-up of the electronic states", "method": {"name": "r²SCAN+rVV10, with Löwdin's projections of the states", "program": "our DFT code", "known_error": "In our tests on 61 crystals, our DFT code and VASP agreed within 0.05 eV on a centre and 1 point on a share nine times in ten, but another choice of orbitals often changes a share by 10 to 60% of itself, and typically moves a centre by 0.1 eV, or by 0.3 for an early metal's d and 0.7 for a metal's p."}, "notes": ["Our DFT code projects the states on free atoms' orbitals, made orthogonal by Löwdin's method, and our own script averages over energy, so counts and shares are approximate.", "A shell's centre is the mean energy of the middle 80% of its filled states, over all its element's atoms, and its marks are the means around their 10% and 90% points. Its count includes its share of the bonds, so a formally empty shell has one too.", "Energies are from the valence-band top, and states are counted down to −12 eV, or −17 for As 4s, As 4p and Se 4p. A shell may have gaps between its marks, so its centre is a mean and needn't be a level. Weight in a distant band can pull a mark far out, and the centre too.", "The shares of the highest filled and the lowest empty state are means over any states that are degenerate with them. Those within 0.3 eV can differ, since a flatter band nearby can outweigh that state.", "The rest of the states lies in shells that aren't named, such as most elements' outer s, or in no orbital, as between the atoms. Most metals' empty p shells aren't projected on, so their neighbours' counts and shares take in part of that weight.", "These states are calculated without spin–orbit coupling, which would split Se 4p.", "The remaining notes are on the crystal's structure and ground state.", "A non-collinear magnetic order, of which none was calculated, may be lower.", "Without a U, the gap in r²SCAN+rVV10 of a compound with moments on an open d shell can be several times too narrow.", "r²SCAN+rVV10 can choose the wrong magnetic order, or give one to a crystal that really has none."], "structure": {"cell": {"a": 13.154, "b": 3.76, "c": 14.923, "beta": 115.92}, "sites": [["Mn", "2a", 0, 0, 0], ["Mn", "2d", 0, 0.5, 0.5], ["As", "4i", 0.1418, 0, 0.3822], ["As", "4i", 0.2386, 0, 0.8751], ["Se", "4i", 0.1598, 0, 0.5516], ["Se", "4i", 0.1706, 0, 0.1799], ["Se", "4i", 0.3831, 0, 0.0449], ["Se", "4i", 0.497, 0, 0.3188]], "relaxed_in": "r²SCAN+rVV10", "starting_structure": "a guess, made by putting other elements into another crystal's structure, and relaxing or resizing it with learned potentials"}, "values": {"filled_shells": {"Mn 3d": {"electrons_per_atom": 5.3, "centre_eV": -2.97, "lower_mark_eV": -4.2, "upper_mark_eV": -1.0}, "As 4s": {"electrons_per_atom": 1.9, "centre_eV": -10.68, "lower_mark_eV": -15.0, "upper_mark_eV": -3.0}, "As 4p": {"electrons_per_atom": 2.8, "centre_eV": null, "lower_mark_eV": null, "upper_mark_eV": -2.0}, "Se 4p": {"electrons_per_atom": 4.5, "centre_eV": -3.11, "lower_mark_eV": -6.2, "upper_mark_eV": -0.9}}, "shares_within_0.3_eV_of_the_valence_band_top_percent": {"Se 4p": 66, "Mn 3d": 23, "As 4p": 5, "As 4s": 4, "the rest": 3}, "shares_within_0.3_eV_of_the_conduction_band_bottom_percent": {"As 4p": 53, "Se 4p": 22, "Mn 3d": 6, "As 4s": 2, "the rest": 16}, "shares_of_the_highest_filled_state_percent": {"Se 4p": 69, "Mn 3d": 19, "As 4s": 7, "As 4p": 2, "the rest": 2}, "shares_of_the_lowest_empty_state_percent": {"As 4p": 57, "Se 4p": 19, "Mn 3d": 5, "As 4s": 2, "the rest": 18}}, "ground_state": {"method": "r²SCAN+rVV10", "program": "our DFT code", "energy_above_hull_meV_per_atom": 19, "magnetic_order": "antiferromagnetic"}, "notes_on_the_results": {"notes": ["Part of As 4p lies far down, among the s bands, which pull its lower mark down to −11.3 eV, and can pull its centre too, which comes out at −4.61 eV, so neither is given as a value."]}, "run_times": {"this_property": ["Our DFT code, r²SCAN+rVV10 single point with density of states (28 atoms, 72 k-points, 375-point k-mesh for the density of states, spin-polarised): 4.0 min on 16 vCPUs (AMD EPYC)."]}}